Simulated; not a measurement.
{"property": "energy of slip along a plane", "host": "SiC", "host_structure": "4H", "slip": "slip by 1/3[2 -1 -1 0] on (0 0 0 1), in the shuffle set", "condition": "+2% of biaxial strain", "series": ["The slip by 1/3[2 -1 -1 0] on (0 0 0 1), in the shuffle set in 4H-SiC, by biaxial strain"], "definition": "It's the generalised stacking-fault energy: the excess over the perfect crystal, for each unit of area, as the crystal above a plane slips on that below. Its highest value is the unstable fault energy, and isn't a dislocation's Peierls barrier. On the straight path the atoms and the cell relax only along the normal. Its second half mirrors its first. On the free path they also relax sideways, at right angles to the vector. No atom relaxes along the vector, and the plane keeps its smallest cell, so a lower route may exist. Where the plane has unlike gaps between its layers of atoms, the curve is for one of them, which the structure shows. The strain lies in the fault's plane, and the crystal is free along the normal.", "method": "r²SCAN, with plane waves and PAW, in a leaning periodic cell of 16 atoms with no vacuum, and one slip plane in its 20 Å. The learned potential PET-MAD mapped 121 shifts, up to 1.1 Å to either side of the straight path, in the unstrained neutral crystal. Its lowest route gave the free path's starts. The plane waves faded out smoothly about a cutoff of 390 eV, with Gaussian smearing of 0.05 eV, and energies are taken to zero width. It was relaxed on 9×9×1 (generalised) k-points, and its energy is on 15×15×1 (generalised). The DFT code's search for lower electronic states ran on each final structure, and included magnetic ones. HSE06, PBEsol and LDA repeated the highest points as single points on r²SCAN's structures, at 390, 390 and 390 eV. The structures were scaled by 1.000 for PBEsol and 0.994 for LDA, which brings the pure host to that functional's own volume. HSE06 took the coarser mesh, and its energies add r²SCAN's change from that to the finer one. There is no spin–orbit coupling, and no vibration or temperature. Neighbours are listed out to 2.30 Å, or to 1.22 times the nearest one's distance if that is more.", "known_errors": "The energy of slip hasn't been checked against measurements. Cells half as long again moved six curves' tops by 0.3% on average. A search on a wider grid, with about four times the points, found no lower unbroken path for any of 20 curves drawn at random. The effect of strain or of carriers hasn't been checked against measurements.", "geometry_r2SCAN": {"vector_in_the_printed_cells_ang": [-1.57, 2.719, 0.0], "its_length_ang": 3.139, "gap_between_the_atomic_planes_ang": 1.899}, "straight_path": {"highest_energy_mJ_per_m2": {"r2SCAN": 4312, "HSE06": 4407, "PBEsol": 3918, "LDA": 4043}, "agreement": "The methods agree on the sign. They span 489, or 12% of their mean size.", "its_share_of_the_vector": 0.5, "steepest_slope_r2SCAN_GPa": 44.26, "curve_r2SCAN": {"share_of_the_vector": [0.083, 0.167, 0.25, 0.333, 0.417, 0.5], "energy_mJ_per_m2": [209, 826, 1794, 2935, 3911, 4312], "restoring_stress_GPa": [15.91, 30.93, 42.02, 43.04, 28.83, 0.0], "expansion_along_the_normal_ang": [0.0, 0.01, 0.03, 0.06, 0.1, 0.12], "gap_on_the_mesh_eV": [2.72, 2.37, 1.94, 1.48, 1.05, 1.06], "shortest_distance_across_the_plane_ang": ["Si–C 1.91", "Si–C 1.95", "Si–C 2.04", "Si–C 2.18", "Si–C 2.35", "Si–C 2.52"]}, "at_the_highest_point_r2SCAN": {"on_the_coarser_mesh_mJ_per_m2": 4312, "nearest_inequivalent_atoms": [{"element": "Si", "height_ang": -3.55, "neighbours_ang": "1 C at 1.902, 3 C at 1.911", "bader_charge_e": 2.84}, {"element": "C", "height_ang": -1.64, "neighbours_ang": "1 Si at 1.902, 3 Si at 1.928", "bader_charge_e": -2.77}, {"element": "Si", "height_ang": -0.99, "neighbours_ang": "3 C at 1.928", "bader_charge_e": 2.5}, {"element": "C", "height_ang": 0.99, "neighbours_ang": "3 Si at 1.910", "bader_charge_e": -2.57}, {"element": "Si", "height_ang": 1.59, "neighbours_ang": "1 C at 1.903, 3 C at 1.910", "bader_charge_e": 2.83}, {"element": "C", "height_ang": 3.49, "neighbours_ang": "1 Si at 1.903, 3 Si at 1.913", "bader_charge_e": -2.84}], "cell_ang": [[3.139, 0.0, 0.0], [1.57, 2.719, 0.0], [-0.785, 1.359, 20.206]], "atoms_ang": ["C 3.139 1.812 0.888", "Si 1.570 2.719 1.495", "C 1.570 2.719 3.391", "Si 1.570 0.906 4.007", "C 1.570 0.906 5.910", "Si 1.570 2.719 6.517", "C 1.570 2.719 8.419", "Si 3.139 1.812 9.076", "C 2.354 3.172 11.050", "Si 2.354 1.359 11.653", "C 2.354 1.359 13.556", "Si 0.785 2.266 14.170", "C 0.785 2.266 16.073", "Si 2.354 1.359 16.679", "C 2.354 1.359 18.575", "Si 2.354 3.172 19.191"]}}, "free_path": {"highest_energy_mJ_per_m2": {"r2SCAN": 4041, "HSE06": 4137, "PBEsol": 3658, "LDA": 3776}, "agreement": "The methods agree on the sign. They span 479, or 12% of their mean size.", "its_share_of_the_vector": 0.5, "curve_r2SCAN": {"share_of_the_vector": [0.083, 0.167, 0.25, 0.333, 0.417, 0.5, 0.583, 0.667, 0.75, 0.833, 0.917], "energy_mJ_per_m2": [208, 820, 1766, 2848, 3718, 4041, 3718, 2848, 1766, 820, 208], "restoring_stress_GPa": [15.86, 30.5, 40.6, 39.82, 24.29, 0.0, -24.29, -39.82, -40.59, -30.5, -15.86], "expansion_along_the_normal_ang": [0.0, 0.01, 0.02, 0.04, 0.07, 0.08, 0.07, 0.04, 0.02, 0.01, 0.0], "move_to_the_side_ang": [-0.01, -0.04, -0.1, -0.2, -0.32, -0.39, -0.32, -0.2, -0.1, -0.04, -0.01], "gap_on_the_mesh_eV": [2.71, 2.35, 1.89, 1.4, 1.03, 1.13, 1.03, 1.4, 1.89, 2.35, 2.71], "shortest_distance_across_the_plane_ang": ["Si–C 1.91", "Si–C 1.95", "Si–C 2.04", "Si–C 2.17", "Si–C 2.33", "Si–C 2.51", "Si–C 2.33", "Si–C 2.17", "Si–C 2.04", "Si–C 1.95", "Si–C 1.91"]}, "at_the_highest_point_r2SCAN": {"on_the_coarser_mesh_mJ_per_m2": 4041, "nearest_inequivalent_atoms": [{"element": "Si", "height_ang": -3.51, "neighbours_ang": "1 C at 1.899, 3 C at 1.913", "bader_charge_e": 2.85}, {"element": "C", "height_ang": -1.61, "neighbours_ang": "1 Si at 1.878, 1 Si at 1.899, 2 Si at 1.945", "bader_charge_e": -2.78}, {"element": "Si", "height_ang": -0.97, "neighbours_ang": "1 C at 1.878, 2 C at 1.945", "bader_charge_e": 2.54}, {"element": "C", "height_ang": 0.97, "neighbours_ang": "1 Si at 1.892, 2 Si at 1.928", "bader_charge_e": -2.57}, {"element": "Si", "height_ang": 1.59, "neighbours_ang": "1 C at 1.892, 1 C at 1.901, 2 C at 1.928", "bader_charge_e": 2.81}, {"element": "C", "height_ang": 3.49, "neighbours_ang": "1 Si at 1.901, 3 Si at 1.914", "bader_charge_e": -2.84}], "cell_ang": [[3.139, 0.0, 0.0], [1.57, 2.719, 0.0], [-0.443, 1.556, 20.164]], "atoms_ang": ["C 3.152 1.820 0.908", "Si 1.583 2.726 1.517", "C 1.583 2.726 3.412", "Si 1.583 0.914 4.030", "C 1.578 0.911 5.931", "Si 1.577 2.723 6.541", "C 1.625 2.750 8.440", "Si 3.235 1.868 9.080", "C 2.705 3.374 11.013", "Si 2.683 1.549 11.634", "C 2.705 1.562 13.535", "Si 1.135 2.468 14.150", "C 1.136 2.468 16.051", "Si 2.706 1.562 16.659", "C 2.707 1.563 18.554", "Si 2.707 3.375 19.171"]}}, "perfect_crystal_r2SCAN": {"space_group": "P6_3mc (186)", "unstrained_cell_to_which_the_indices_refer": {"a_ang": 3.078, "b_ang": 3.078, "c_ang": 10.076, "alpha": 90.0, "beta": 90.0, "gamma": 120.0}, "bulk_modulus_at_fixed_shape_and_sites_GPa": 227, "unstrained_gap_eV": 2.61, "stress_xx_yy_zz_GPa_tension_positive": [11.4, 11.4, 0.0], "atoms": [{"element": "C", "neighbours_ang": "1 Si at 1.899, 3 Si at 1.913", "bader_charge_e": -2.85}, {"element": "Si", "neighbours_ang": "1 C at 1.892, 3 C at 1.913", "bader_charge_e": 2.86}, {"element": "Si", "neighbours_ang": "1 C at 1.899, 3 C at 1.916", "bader_charge_e": 2.84}]}, "run_times": ["r²SCAN relaxation of the perfect crystal, in the DFT code (8 atoms): 12 s on 8 vCPUs (AMD EPYC).", "a search of paths of slip on the learned potential PET-MAD (16 atoms): 24 s on 16 vCPUs (Intel Xeon).", "r²SCAN single points of the perfect crystal, in the DFT code (8 atoms): 12 s on 8 vCPUs (AMD EPYC).", "r²SCAN relaxations and single points along a slip, in the DFT code, 3 runs (16 atoms): 21 to 171 s each on 16 vCPUs (AMD EPYC).", "HSE06 single points on r²SCAN's structures, in the DFT code (16 atoms): 16 s on one H200.", "PBEsol search for the perfect crystal's volume, in the DFT code (8 atoms): 4 s on 8 vCPUs (AMD EPYC).", "PBEsol single points on r²SCAN's structures, in the DFT code (16 atoms): 28 s on 16 vCPUs (AMD EPYC).", "LDA search for the perfect crystal's volume, in the DFT code (8 atoms): 5 s on 8 vCPUs (AMD EPYC).", "LDA single points on r²SCAN's structures, in the DFT code (16 atoms): 24 s on 16 vCPUs (AMD EPYC)."]}